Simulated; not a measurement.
{"step": "CH3CH2CH2C* → CH3CH2CHC* + H*", "face": "Rh(211)", "method": "r²SCAN+rVV10 single points in two plane-wave PAW programs, our DFT code and VASP 6.6.1 (at 600 eV, mostly on its GW or hard potentials, with real-space projectors and from a rough start in RPBE), on a saddle and the minima on its two sides, as rev-vdW-DF2 made them from a learned potential's path. They share the slab of 72 atoms, the k-mesh and the smearing. Both values are without spin, so that they can be compared. rev-vdW-DF2 found no moment at the saddle, though r²SCAN may have a lower, magnetic state. The minima needn't be the lowest states of the reactants and products, and a star marks what is adsorbed. This tests the programs, and says nothing of the functional's own error.", "bonded": {"before": "C to 3 Rh", "top": "C to 3 Rh; C to 1 Rh; H to 1 Rh", "after": "C to 3 Rh; C to 1 Rh; H to 2 Rh"}, "top_above_the_minimum_before_it_eV": {"our DFT code": 0.525, "VASP": 0.521, "difference": "0.004 eV, 0.8% of their mean size"}, "top_above_the_minimum_after_it_eV": {"our DFT code": 0.643, "VASP": 0.644, "difference": "0.001 eV, 0.2% of their mean size"}, "run_times": ["r²SCAN+rVV10 single point on a slab in our DFT code, with a search for lower electronic states, 3 runs (83 atoms): 188 to 1,050 s each on 16 vCPUs (AMD EPYC, Intel Xeon)."]}